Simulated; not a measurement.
{"formula": "Ca2Bi3", "space_group": "Pnna", "property": "plasma frequency and Fermi velocity", "method": {"name": "r²SCAN+rVV10", "program": "The DFT code and BoltzTraP2 26.3.1", "known_error": "In our tests on 28 metals, its plasma frequencies missed the measured ones by 13% in the median and were mostly too high, most of all in the magnets Fe and FeSn, at 1.7 and 2.6 times the measured."}, "notes": ["BoltzTraP2 interpolated the bands from 424 irreducible k-points. The sums over the Fermi surface are at 300 K, without spin–orbit coupling. The plasma frequency is Drude's, unscreened. All electrons are taken to have one mean free path λ, which isn't calculated. Correlations that make electrons heavier are left out."], "structure": {"cell": {"a": 14.968, "b": 6.637, "c": 6.411}, "sites": [["Ca", "4c", 0.25, 0, 0.0639], ["Ca", "4d", 0.5009, 0.25, 0.25], ["Bi", "4d", 0.0702, 0.25, 0.25], ["Bi", "8e", 0.1518, 0.5686, 0.9195]], "relaxed_in": "r²SCAN+rVV10", "starting_structure": "a guess, made by putting other elements into another crystal's structure, and relaxing or resizing it with learned potentials"}, "values": {"plasma_frequency_eV": 3.14, "rms_fermi_velocity_1e5_m_per_s": 7.0, "resistivity_times_mean_free_path_1e-16_ohm_m2": 37.0, "lowest_plasma_frequency_eV": 1.81, "highest_plasma_frequency_eV": 3.71, "resistivity_times_mean_free_path_along_best_axis_1e-16_ohm_m2": 27.7, "resistivity_times_mean_free_path_along_worst_axis_1e-16_ohm_m2": 82.5}, "ground_state": {"method": "r²SCAN+rVV10", "program": "dft", "energy_above_hull_meV_per_atom": 8, "magnetic_order": "none"}, "notes_on_the_results": {"notes": ["The plasma frequency is 3.71 eV along b, 3.53 along c and 1.81 along a, with a root mean square of 3.14. On their own k-mesh, these sums have 0.24 states per eV and atom at the Fermi level.", "The resistivity times λ is 27.7 × 10⁻¹⁶ Ω m² along b, 30.4 along c and 82.5 along a, with a harmonic mean of 37.0."]}, "run_times": {"this_property": ["r²SCAN+rVV10 single point with band energies, 7 runs (20 atoms, 72 k-points): from 20 s (bands at 36 k-points) to 2.1 min (bands at 320 k-points) on 16 vCPUs (AMD EPYC), summing to 7.9 min.", "BoltzTraP2, band interpolation and Boltzmann transport, 4 runs (20 atoms, 5 bands): from 3 s (72 irreducible k-points) to 4 s (424 irreducible k-points) on 4 vCPUs (Intel Xeon), summing to 15 s.", "Together these used 2.1 vCPU-hours."]}}